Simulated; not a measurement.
{"material": "Pbca ZnSb(001) on Fm-3m KBr(100)", "family": "junctions of semiconductors and insulators", "design": {"substrate": "KBr", "film": "ZnSb", "fit": 1}, "method": "One abrupt interface between two stoichiometric slabs in vacuum, at 0 K, with the film strained to the substrate. Indices are on the axes of each space group's standard setting. Each crystal was relaxed beforehand in r²SCAN+rVV10 in VASP. The learned potential PET-MAD ranked its faces and endings, and with D3 chose the arrangement, and but for magnetic metals and some other magnets set the film's thinning and inner displacements and each slab's far face, which DFT holds as they are. r²SCAN+rVV10 in our DFT code (PAW, 480 eV, dipole correction) relaxed up to 6 Å on each side of the interface, and the same atoms of each slab alone, for up to three pairs of endings. The values are those of the pair with the highest work of separation less the cost of its two cuts, which is the potential's. Band edges are those of the unstrained bulk crystals in HSE06, plus any spin–orbit shift, lined up by the atoms' potentials in each slab's middle, and followed to the interface along any field there. The spin–orbit shifts of KBr and ZnSb are from r²SCAN in VASP.", "check_against_measurements": {"summary": "The valence offsets were compared with published measurements on 103 pairs, whatever face was measured, and the conduction offsets on 40, many of them derived from measured gaps. They were 0.91 and 0.93 eV off (root mean square). Half of the valence offsets were within 0.38 eV, but 19 missed by over 1 eV, and the worst by 3.9 eV. Sorted afterwards, those with a face that is said to be made neutral by a partly filled plane, or with a warning of a field, did no better than predicting no change, and those with a gap of over 6 eV were about 1.2 eV off. The work and the dipole are unchecked. About a fifth of the library was added after this comparison: most of its magnets, ordered alloys and semimetals, every crystal of over 24 atoms, and those with Pr, Nd or a noble gas.", "properties": {"valence offset": {"bar": "missed, with a mean error in a change of 0.92 eV, against a bar of 0.35 and 1.76 for predicting no change", "least_change_taken_as_resolved": "0.95 eV"}, "conduction offset": {"bar": "missed, with a mean error in a change of 0.70 eV, against a bar of 0.35 and 1.42 for predicting no change", "least_change_taken_as_resolved": "0.95 eV"}}}, "known_limit": "Our DFT code often warns that a k-mesh, which is shifted off Γ, lacks the crystal's symmetry. For 107 bulk crystals with that warning, the HSE06 gaps were within 0.1 eV of VASP's. Its effect on the slabs is untested.", "warnings": ["Nothing tests how far the two crystals would react in time, or whether this interface could be grown. Other faces, endings or oxygen contents can give very different values."], "caution": "Some of these results are doubtful; see the notes after them.", "substrate": {"formula": "KBr", "space_group": "Fm-3m", "lattice_lengths_A": [6.545, 6.545, 6.545], "face": "(100)", "cells_in_the_ending": 1, "outer_planes_before_relaxing": "KBr, KBr at 3.3 Å", "on_the_relaxed_bare_face": "each element's outermost atom lies at a depth of 0.0 Å for Br and 0.0 Å for K", "hse06_gap_eV": 5.52, "r2scan_rvv10_gap_without_spin_orbit_coupling_eV": 5.05, "spin_orbit_coupling_included": true, "bare_ionisation_energy_eV": 6.48, "bare_electron_affinity_eV": 0.97}, "film": {"formula": "ZnSb", "space_group": "Pbca", "lattice_lengths_A": [6.194, 7.691, 8.097], "face": "(001)", "cells_in_the_ending": 1, "outer_planes_before_relaxing": "Zn₂Sb₂, Zn₂Sb₂ at 2.0 Å", "on_the_relaxed_bare_face": "each element's outermost atom lies at a depth of 0.0 Å for Sb and 1.0 Å for Zn", "note": "The lattice lengths are the unstrained crystal's, and the bare levels the strained film's.", "hse06_gap_eV": 0.57, "r2scan_rvv10_gap_without_spin_orbit_coupling_eV": 0.43, "spin_orbit_coupling_included": true, "bare_ionisation_energy_eV": 4.64, "bare_electron_affinity_eV": 4.07}, "fit": "3 cells of ZnSb(001) on 7 of KBr(100), with [1-10] along [01-3], in 149.9 Å² and 228 atoms; the film is strained by +4.9% and +0.0% in the plane and −1.8% along its normal", "values": {"valence_offset_eV": 2.6, "conduction_offset_eV": -2.34, "work_of_separation_J_per_m2": 0.18, "shortest_distance_across_A": 2.61, "interface_dipole_eV": 0.77, "alignment": "straddling (type I), with the lower conduction edge in ZnSb and the higher valence edge in ZnSb"}, "standard_errors": {}, "definitions": {"valence_offset_eV": "The film's valence edge less the substrate's.", "conduction_offset_eV": "The film's conduction edge less the substrate's.", "work_of_separation_J_per_m2": "The energy to part the interface into two relaxed slabs, with the film still strained.", "shortest_distance_across_A": "The shortest distance between an atom of the substrate and one of the film.", "interface_dipole_eV": "How far joining raises the film's levels against the substrate's, from where a common vacuum level puts them."}, "search": ["the learned potential PET-MAD, with D3's dispersion, relaxed 32 placings, and has a work of separation of 0.20 J/m² for this one", "KBr ends, before relaxing and in one cell of its face, in KBr, KBr at 3.3 Å", "ZnSb ends, before relaxing and in one cell of its face, in Zn₂Sb₂, Zn₂Sb₂ at 2.0 Å"], "other_endings": [], "bonding": "shortest distance across 2.61 Å (Zn–Br, the film's atom first); contacts within 1.17 times their covalent radii and 0.7 Å of both atoms' shortest: Zn–Br 0.7 per nm² at 2.61 Å, Sb–K 3.3 per nm² at 3.55–3.93 Å", "structure": {"cell_A": [[4.628, 9.256, 0.0], [-13.885, 4.628, 0.0], [0.0, 0.0, 56.0]], "symbols": "K Br K Br K Br K Br K Br K Br K Br K Br K Br K Br K Br K Br K Br K Br K Br K Br K Br K Br K Br K Br K Br K Br K Br K Br K Br K Br K Br K Br K Br K Br K Br K Br K Br K Br K Br K Br K Br K Br K Br K Br K Br K Br Zn Zn Sb Sb Sb Sb Zn Zn Zn Zn Sb Sb Sb Sb Zn Zn Zn Zn Sb Sb Sb Sb Zn Zn Zn Zn Sb Sb Sb Sb Zn Zn Zn Zn Sb Sb Sb Sb Zn Zn Zn Zn Sb Sb Sb Sb Zn Zn Zn Zn Sb Sb Sb Sb Zn Zn Zn Zn Sb Sb Sb Sb Zn Zn Zn Zn Sb Sb Sb Sb Zn Zn Zn Zn Sb Sb Sb Sb Zn Zn Zn Zn Sb Sb Sb Sb Zn Zn Zn Zn Sb Sb Sb Sb Zn Zn Zn Zn Sb Sb Sb Sb Zn Zn Zn Zn Sb Sb Sb Sb Zn Zn Zn Zn Sb Sb Sb Sb Zn Zn Zn Zn Sb Sb Sb Sb Zn Zn Zn Zn Sb Sb Sb Sb Zn Zn Zn Zn Sb Sb Sb Sb Zn Zn", "substrate_atoms": 84, "positions_from_the_learned_potential_A": [[-6.94, 6.94, 7.28], [-9.26, 9.25, 7.26], [-9.24, 4.64, 10.53], [-6.95, 6.94, 10.54], [-6.94, 6.94, 13.81], [-4.63, 4.63, 13.81], [-9.26, 4.63, 17.08], [-6.94, 6.94, 17.08], [-6.97, 6.92, 20.33], [-9.25, 9.26, 20.32], [-9.3, 4.57, 23.73], [-7.03, 6.9, 23.48], [-6.94, 11.57, 7.28], [-9.26, 13.88, 7.26], [-9.24, 9.26, 10.53], [-6.95, 11.57, 10.54], [-6.94, 11.57, 13.81], [-4.63, 9.26, 13.81], [-9.26, 9.26, 17.08], [-6.94, 11.57, 17.08], [-6.93, 11.55, 20.39], [-13.86, 4.62, 20.33], [-9.29, 9.27, 23.62], [-7.0, 11.55, 23.63], [-2.31, 6.94, 7.28], [-4.63, 9.25, 7.26], [-4.62, 4.64, 10.53], [-2.32, 6.94, 10.54], [-2.31, 6.94, 13.81], [-0.0, 4.63, 13.81], [-4.63, 4.63, 17.08], [-2.31, 6.94, 17.08], [-2.31, 6.93, 20.34], [-4.6, 9.21, 20.44], [-4.69, 4.58, 23.75], [-2.22, 6.88, 24.58], [-2.31, 11.57, 7.28], [-9.26, 4.63, 7.26], [-4.62, 9.26, 10.53], [-2.32, 11.57, 10.54], [-2.31, 11.57, 13.81], [-0.0, 9.26, 13.81], [-4.63, 9.26, 17.08], [-2.31, 11.57, 17.08], [-6.95, 2.33, 20.41], [-9.27, 4.6, 20.36], [-4.73, 9.24, 23.81], [-2.31, 11.5, 23.66], [-11.57, 6.94, 7.28], [-0.0, 4.63, 7.26], [-13.87, 4.64, 10.53], [-11.58, 6.94, 10.54], [-11.57, 6.94, 13.81], [-9.26, 4.63, 13.81], [0.0, 0.0, 17.08], [-11.57, 6.94, 17.08], [-11.56, 6.94, 20.32], [-0.01, 4.67, 20.39], [-13.84, 4.66, 23.67], [-11.53, 6.97, 23.47], [2.32, 6.94, 7.28], [-0.0, 9.25, 7.26], [0.01, 4.64, 10.53], [2.31, 6.94, 10.54], [2.31, 6.94, 13.81], [-9.26, 9.26, 13.81], [-0.0, 4.63, 17.08], [2.31, 6.94, 17.08], [2.34, 6.95, 20.32], [-0.03, 9.24, 20.36], [0.12, 4.61, 23.74], [2.32, 7.0, 23.48], [-2.31, 2.31, 7.28], [-4.63, 4.63, 7.26], [0.01, 9.26, 10.53], [-2.32, 2.31, 10.54], [-2.31, 2.31, 13.81], [4.63, 9.26, 13.81], [-0.0, 9.26, 17.08], [-2.31, 2.31, 17.08], [-2.29, 2.3, 20.32], [-4.6, 4.64, 20.41], [0.1, 9.34, 23.64], [-2.21, 2.35, 23.47], [-6.1, 5.14, 47.75], [-1.77, 2.24, 47.7], [-6.31, 2.73, 48.74], [-2.24, 7.82, 48.74], [-4.32, 1.96, 46.9], [-3.76, 6.24, 46.93], [-0.76, 8.83, 46.65], [-7.99, 2.98, 46.59], [2.7, 9.38, 44.83], [-5.22, 3.31, 44.84], [-2.72, 10.46, 44.67], [-6.89, 5.41, 44.67], [-3.27, 3.58, 42.95], [0.85, 8.61, 42.94], [-8.8, 4.66, 42.79], [-0.72, 10.76, 42.79], [-5.72, 5.43, 40.84], [-2.27, 2.28, 40.85], [-6.36, 2.8, 40.69], [-2.24, 7.84, 40.69], [-4.29, 1.94, 38.97], [-3.77, 6.17, 38.97], [-0.29, 8.57, 38.82], [-3.76, 11.73, 38.81], [2.79, 9.34, 36.86], [-5.29, 3.24, 36.87], [-2.74, 10.43, 36.72], [-6.86, 5.4, 36.71], [-3.27, 3.58, 35.0], [0.85, 8.61, 34.99], [-8.8, 4.66, 34.84], [-0.72, 10.76, 34.83], [-5.72, 5.43, 32.89], [-2.27, 2.28, 32.9], [-6.36, 2.8, 32.74], [-2.24, 7.84, 32.74], [-4.26, 1.95, 31.03], [-3.81, 6.2, 31.02], [-0.4, 8.58, 30.83], [-3.67, 11.77, 30.82], [2.33, 9.66, 29.08], [-4.77, 3.85, 29.19], [-2.78, 10.38, 28.78], [-6.8, 5.45, 28.79], [-3.26, 3.57, 27.01], [0.9, 8.69, 27.0], [-9.14, 4.34, 27.97], [-0.28, 10.8, 28.01], [-7.64, 12.85, 47.75], [-3.31, 9.95, 47.7], [-7.86, 10.44, 48.74], [-8.41, 6.28, 48.74], [-5.86, 9.67, 46.9], [-9.93, 4.69, 46.93], [-6.93, 7.28, 46.65], [-9.53, 10.7, 46.59], [-3.47, 7.83, 44.83], [-6.76, 11.02, 44.84], [-8.89, 8.92, 44.67], [-8.43, 13.13, 44.67], [-4.81, 11.29, 42.95], [-5.32, 7.06, 42.94], [3.54, 7.75, 42.79], [-6.89, 9.22, 42.79], [-7.26, 13.14, 40.84], [-3.81, 9.99, 40.85], [-7.9, 10.52, 40.69], [-8.41, 6.3, 40.69], [-5.83, 9.66, 38.97], [-9.94, 4.63, 38.97], [-6.46, 7.03, 38.82], [-9.93, 10.19, 38.81], [-3.38, 7.8, 36.86], [-6.84, 10.96, 36.87], [-8.91, 8.89, 36.72], [-8.4, 13.11, 36.71], [-4.81, 11.29, 35.0], [-5.32, 7.06, 34.99], [3.54, 7.75, 34.84], [-6.89, 9.22, 34.83], [-7.26, 13.14, 32.89], [-3.81, 9.99, 32.9], [-7.9, 10.52, 32.74], [-8.41, 6.3, 32.74], [-5.82, 9.68, 31.03], [-9.96, 4.63, 31.02], [-6.55, 7.08, 30.86], [-9.84, 10.25, 30.84], [-3.63, 7.86, 28.9], [-6.44, 11.45, 29.1], [-8.97, 8.87, 28.78], [-8.37, 13.16, 28.79], [-4.77, 11.2, 26.96], [-5.37, 7.06, 26.95], [3.16, 7.48, 27.99], [-6.44, 9.19, 27.95], [0.07, 6.68, 47.75], [-9.48, 8.41, 47.7], [-0.14, 4.27, 48.74], [3.93, 9.36, 48.74], [-12.03, 8.13, 46.9], [2.42, 7.78, 46.93], [-13.1, 5.74, 46.65], [-1.82, 4.53, 46.59], [-9.64, 6.29, 44.83], [0.95, 4.85, 44.84], [-1.17, 2.74, 44.67], [-0.72, 6.95, 44.67], [-10.98, 9.75, 42.95], [-11.5, 5.52, 42.94], [-2.63, 6.21, 42.79], [0.82, 3.05, 42.79], [0.45, 6.97, 40.84], [-9.98, 8.45, 40.85], [-0.19, 4.35, 40.69], [3.93, 9.38, 40.69], [-12.0, 8.11, 38.97], [2.4, 7.71, 38.97], [-12.63, 5.48, 38.82], [-2.21, 4.02, 38.81], [-9.55, 6.26, 36.86], [0.88, 4.79, 36.87], [-1.2, 2.71, 36.72], [-0.69, 6.94, 36.71], [-10.98, 9.75, 35.0], [-11.5, 5.52, 34.99], [-2.63, 6.21, 34.84], [0.82, 3.05, 34.83], [0.45, 6.97, 32.89], [-9.98, 8.45, 32.9], [-0.19, 4.35, 32.74], [3.93, 9.38, 32.74], [-11.99, 8.17, 31.0], [2.38, 7.73, 31.01], [-12.72, 5.54, 30.85], [-2.15, 4.12, 30.84], [-10.04, 6.48, 29.02], [1.16, 5.25, 29.04], [-1.21, 2.79, 28.76], [-0.7, 7.04, 28.65], [-10.96, 9.71, 26.96], [-11.5, 5.43, 26.94], [-2.78, 6.18, 27.01], [1.33, 2.99, 27.89]], "relaxed_positions_A": [[-6.94, 6.94, 7.28], [-9.26, 9.25, 7.26], [-9.24, 4.64, 10.53], [-6.95, 6.94, 10.54], [-6.94, 6.94, 13.81], [-4.63, 4.63, 13.81], [-9.26, 4.63, 17.08], [-6.94, 6.94, 17.08], [-6.97, 6.93, 20.33], [-9.25, 9.26, 20.32], [-9.29, 4.58, 23.68], [-7.01, 6.9, 23.5], [-6.94, 11.57, 7.28], [-9.26, 13.88, 7.26], [-9.24, 9.26, 10.53], [-6.95, 11.57, 10.54], [-6.94, 11.57, 13.81], [-4.63, 9.26, 13.81], [-9.26, 9.26, 17.08], [-6.94, 11.57, 17.08], [-6.94, 11.55, 20.39], [-13.87, 4.62, 20.34], [-9.28, 9.26, 23.6], [-6.99, 11.55, 23.67], [-2.31, 6.94, 7.28], [-4.63, 9.25, 7.26], [-4.62, 4.64, 10.53], [-2.32, 6.94, 10.54], [-2.31, 6.94, 13.81], [0.0, 4.63, 13.81], [-4.63, 4.63, 17.08], [-2.31, 6.94, 17.08], [-2.31, 6.93, 20.32], [-4.59, 9.22, 20.44], [-4.67, 4.6, 23.71], [-2.22, 6.89, 24.62], [-2.31, 11.57, 7.28], [-9.26, 4.63, 7.26], [-4.62, 9.26, 10.53], [-2.32, 11.57, 10.54], [-2.31, 11.57, 13.81], [0.0, 9.26, 13.81], [-4.63, 9.26, 17.08], [-2.31, 11.57, 17.08], [-6.94, 2.33, 20.39], [-9.27, 4.6, 20.36], [-4.7, 9.24, 23.76], [-2.3, 11.52, 23.66], [-11.57, 6.94, 7.28], [0.0, 4.63, 7.26], [-13.87, 4.64, 10.53], [-11.58, 6.94, 10.54], [-11.57, 6.94, 13.81], [-9.26, 4.63, 13.81], [0.0, 0.0, 17.08], [-11.57, 6.94, 17.08], [-11.57, 6.95, 20.32], [-0.02, 4.67, 20.39], [-13.86, 4.65, 23.65], [-11.55, 6.97, 23.49], [2.32, 6.94, 7.28], [0.0, 9.25, 7.26], [0.01, 4.64, 10.53], [2.31, 6.94, 10.54], [2.31, 6.94, 13.81], [-9.26, 9.26, 13.81], [0.0, 4.63, 17.08], [2.31, 6.94, 17.08], [2.33, 6.95, 20.33], [-0.04, 9.24, 20.35], [0.09, 4.61, 23.72], [2.31, 6.99, 23.52], [-2.31, 2.31, 7.28], [-4.63, 4.63, 7.26], [0.01, 9.26, 10.53], [-2.32, 2.31, 10.54], [-2.31, 2.31, 13.81], [4.63, 9.26, 13.81], [0.0, 9.26, 17.08], [-2.31, 2.31, 17.08], [-2.29, 2.3, 20.31], [-4.6, 4.64, 20.4], [0.08, 9.34, 23.6], [-2.23, 2.35, 23.47], [-6.11, 5.18, 47.76], [-1.78, 2.28, 47.71], [-6.33, 2.77, 48.75], [-2.26, 7.86, 48.75], [-4.33, 2.0, 46.91], [-3.77, 6.28, 46.94], [-0.77, 8.87, 46.66], [-8.0, 3.02, 46.6], [2.68, 9.42, 44.84], [-5.23, 3.35, 44.85], [-2.73, 10.5, 44.68], [-6.9, 5.45, 44.68], [-3.28, 3.62, 42.96], [0.83, 8.65, 42.96], [-8.81, 4.7, 42.81], [-0.73, 10.8, 42.8], [-5.73, 5.47, 40.85], [-2.28, 2.32, 40.86], [-6.37, 2.85, 40.7], [-2.25, 7.88, 40.7], [-4.3, 1.98, 38.98], [-3.78, 6.21, 38.98], [-0.3, 8.61, 38.83], [-3.77, 11.77, 38.82], [2.78, 9.38, 36.87], [-5.31, 3.28, 36.88], [-2.75, 10.47, 36.73], [-6.87, 5.44, 36.72], [-3.28, 3.62, 35.01], [0.83, 8.65, 35.01], [-8.81, 4.7, 34.85], [-0.73, 10.8, 34.85], [-5.73, 5.47, 32.9], [-2.28, 2.32, 32.91], [-6.37, 2.85, 32.75], [-2.25, 7.88, 32.75], [-4.27, 1.95, 31.06], [-3.79, 6.2, 31.04], [-0.41, 8.58, 30.81], [-3.65, 11.77, 30.82], [2.3, 9.64, 29.09], [-4.75, 3.84, 29.14], [-2.78, 10.37, 28.79], [-6.81, 5.43, 28.79], [-3.22, 3.54, 26.97], [0.86, 8.68, 27.0], [-9.15, 4.38, 27.92], [-0.28, 10.81, 27.99], [-7.66, 12.9, 47.76], [-3.33, 10.0, 47.71], [-7.87, 10.49, 48.75], [-8.43, 6.32, 48.75], [-5.87, 9.71, 46.91], [-9.94, 4.73, 46.94], [-6.94, 7.33, 46.66], [-9.54, 10.74, 46.6], [-3.49, 7.87, 44.84], [-6.77, 11.07, 44.85], [-8.9, 8.96, 44.68], [-8.44, 13.17, 44.68], [-4.82, 11.33, 42.96], [-5.34, 7.11, 42.96], [3.53, 7.79, 42.81], [-6.91, 9.26, 42.8], [-7.27, 13.18, 40.85], [-3.82, 10.03, 40.86], [-7.91, 10.56, 40.7], [-8.42, 6.34, 40.7], [-5.84, 9.7, 38.98], [-9.96, 4.67, 38.98], [-6.47, 7.07, 38.83], [-9.94, 10.23, 38.82], [-3.39, 7.84, 36.87], [-6.85, 11.0, 36.88], [-8.92, 8.93, 36.73], [-8.41, 13.15, 36.72], [-4.82, 11.33, 35.01], [-5.34, 7.11, 35.01], [3.53, 7.79, 34.85], [-6.91, 9.26, 34.85], [-7.27, 13.18, 32.9], [-3.82, 10.03, 32.91], [-7.91, 10.56, 32.75], [-8.42, 6.34, 32.75], [-5.83, 9.68, 31.07], [-9.95, 4.61, 31.06], [-6.57, 7.08, 30.84], [-9.83, 10.26, 30.83], [-3.67, 7.86, 28.91], [-6.42, 11.44, 29.09], [-8.95, 8.87, 28.79], [-8.37, 13.14, 28.78], [-4.74, 11.22, 26.95], [-5.4, 7.06, 26.95], [3.15, 7.51, 27.91], [-6.45, 9.21, 27.88], [0.06, 6.72, 47.76], [-9.5, 8.45, 47.71], [-0.16, 4.31, 48.75], [3.91, 9.4, 48.75], [-12.04, 8.17, 46.91], [2.4, 7.82, 46.94], [-13.11, 5.78, 46.66], [-1.83, 4.57, 46.6], [-9.66, 6.33, 44.84], [0.94, 4.9, 44.85], [-1.19, 2.79, 44.68], [-0.73, 7.0, 44.68], [-10.99, 9.79, 42.96], [-11.51, 5.56, 42.96], [-2.64, 6.25, 42.81], [0.81, 3.09, 42.8], [0.44, 7.01, 40.85], [-9.99, 8.49, 40.86], [-0.2, 4.39, 40.7], [3.92, 9.42, 40.7], [-12.01, 8.15, 38.98], [2.39, 7.76, 38.98], [-12.64, 5.52, 38.83], [-2.23, 4.06, 38.82], [-9.56, 6.3, 36.87], [0.86, 4.83, 36.88], [-1.21, 2.76, 36.73], [-0.7, 6.98, 36.72], [-10.99, 9.79, 35.01], [-11.51, 5.56, 35.01], [-2.64, 6.25, 34.85], [0.81, 3.09, 34.85], [0.44, 7.01, 32.9], [-9.99, 8.49, 32.91], [-0.2, 4.39, 32.75], [3.92, 9.42, 32.75], [-11.99, 8.15, 31.04], [2.39, 7.71, 31.05], [-12.74, 5.52, 30.84], [-2.12, 4.12, 30.82], [-10.06, 6.48, 29.04], [1.21, 5.26, 29.05], [-1.21, 2.76, 28.78], [-0.71, 7.01, 28.68], [-10.93, 9.71, 26.95], [-11.52, 5.47, 26.94], [-2.81, 6.15, 27.06], [1.31, 3.02, 27.86]], "largest_force_eV_per_A": 0.017}, "notes_on_the_results": {"warnings": ["The comparison with measurements had no search of the whole zone, and took every spin–orbit shift from r²SCAN, so it doesn't test how the edges of ZnSb are found here."]}, "run_times": ["structure search with the learned potential PET-MAD and D3 (228 atoms): 217 s on 16 vCPUs (Intel Xeon).", "r²SCAN+rVV10 potentials and edges of a bulk crystal in our DFT code, 2 runs (2 to 16 atoms): 4 to 7 s each on 16 vCPUs (AMD EPYC).", "HSE06 band edges of a bulk crystal in our DFT code, 2 runs (2 to 16 atoms): 13 to 23 s each on 16 vCPUs (AMD EPYC, Intel Xeon).", "r²SCAN+rVV10 relaxation of a slab in our DFT code, 3 runs (84 to 228 atoms): 79 to 833 s each on 16 vCPUs (AMD EPYC, Intel Xeon).", "r²SCAN+rVV10 single point of a slab in our DFT code, 3 runs (84 to 228 atoms): 73 to 304 s each on 16 vCPUs (AMD EPYC).", "HSE06 band edges of KBr, at listed points and over the zone, in our DFT code (2 atoms): 7 s on 16 vCPUs (AMD EPYC).", "HSE06 band edges of ZnSb, at listed points and over the zone, in our DFT code (16 atoms): 21 s on 16 vCPUs (AMD EPYC)."]}